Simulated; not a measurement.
{"film": "amorphous Ga–Sn oxide (Ga:Sn = 1:1)", "defect": "one H in an oxygen vacancy", "series": "Single H atoms in oxygen vacancies in amorphous Ga–Sn oxide (Ga:Sn = 1:1), from site to site", "method": "Plane-wave PAW DFT in our DFT code, at the one k-point (¼, ¼, ¼) and at the film's own fixed lattice. r²SCAN found the structures, with the middle of a smooth cutoff at 330 eV in the searches and then at 540 eV. HSE06, DD-PBE0 and HISS are single points at those structures, at 510 eV. DD-PBE0 has 1/ε∞ = 0.279 of exact exchange, by the film's calculated ε∞, and HISS is a double range-separated hybrid. An even number of electrons was relaxed without spin, and then tested for a lower magnetic state in r²SCAN, but in the hybrids only at saddles with a narrow gap. \"HSE06, relaxed\" is no single point, but has each structure converged again in HSE06. At each charge DFT relaxed starting structures about the site, and for a full shell that stayed there a learned potential proposed more. The lowest form at the site was taken, which needn't be the lowest in the cell. Where hops were searched, it then settled, step by step, into any lower minimum that it reaches with its electrons kept, either over less than 0.2 eV or, if that minimum is no hop away, by a way no higher than its lowest hop. Values are for the settled form unless they say otherwise. Only forms with the H on metal were searched, and a hydroxyl beside trapped electrons may lie lower, as one did by 1.1 eV in r²SCAN in a cell of amorphous SnO₂. Further electrons count as the defect's if a metal within 4.2 Å of the H has a good share of them, so their trap may be a new bond beside it. Some starts at −1 moved metals, an O or the H by 1 to 3 Å to make room for one, and how fast such a form arises is unknown. The learned potential followed up only the first round of those starts, and only where that gave a new or lower form. A hop moves an O or H by over 1.5 Å to another site, or changes what an H is bonded to. It keeps any trapped electrons at every minimum and saddle on its way, and in r²SCAN has a barrier back of at least 0.15 eV. Its barrier is r²SCAN's highest saddle over the start, with no zero-point energy or correction for images. Where it has several, those within 0.1 eV of that one were tested too, and some lower ones, as where its prefactor is large. Its rate adds the waiting time over any of them that lengthens the wait by a quarter or more in some method. An untested one may still be the slowest. A rate is along that one way, and counts no time in any minimum but the start. A hop's end may fall further. A single hop may be undone, so these aren't the activation energies of diffusion. Climbing-image nudged elastic bands (NEBs) ran towards the likeliest neighbouring minima. A saddle was sought at each hump, and any that converged was relaxed down both sides, until saddles, or NEBs with no hump, joined the two ends, or a few rounds had run. The lowest hops found are given, with each sort of end in turn. Rates are from harmonic transition-state theory with quantum modes and no thermal expansion, times Skodje and Truhlar's tunnelling factor for a parabolic barrier. A prefactor is one saddle's rate divided by exp(−barrier/kT), so it includes the zero-point energy, which the barrier leaves out. Every method's rate has r²SCAN's prefactor, in which any other mode within 15 cm⁻¹ of zero counts as 15. The modes are the whole cell's, at the lower cutoff. Structures and charges are r²SCAN's. A metal counts as bonded to O and to H within 2.35 and 2.2 Å for Ga and 2.6 and 2.35 Å for Sn. A bond to O is broken or made if it passes that by 0.15 Å on both sides. Coordinates are in Å from the O, the vacant site, the H or the middle of two H.", "film's_making": "The film is modelled by 6 cubic and periodic cells of 154 atoms, with no surface and no hydrogen of their own. They're fully oxidised (Ga at +3, Sn at +4), so no cation dopes them, and they have no carriers. A learned potential cooled each from a melt, at 30 K/ps from 1,900 to 700 K, at no pressure. Its cations began mixed at random, and cells so small can't show whether they would separate. r²SCAN relaxed the cells to zero pressure, though a cube keeps a shear stress, mostly of 1 to 2 GPa, and aged them: it put a vacancy (neutral, and +2) or a proton at each O, or a hydride beside each metal atom, relaxed, undid that and relaxed again, and kept forms that were over 0.04 eV lower with no O–O or metal–metal bond. A wider search can still find lower ones. A sputtered or ALD film isn't made so, and its structure may differ.", "known_errors": "A random sample of defects was repeated, across some tens of amorphous oxides of In or Sn with various other cations. At the same structures, 55 r²SCAN barriers differed in VASP by 0.04 eV (root mean square; 5% of their mean). Against the RPA at the same structures, 227 barriers differed by 14% of their mean in r²SCAN, 8% in HSE06, 7% in DD-PBE0 and 18% in HISS (root mean squares). On average r²SCAN's were 7% lower, and HISS's 7% higher. The following tests are of the same methods in amorphous In–Ga–Zn oxides, and not in this film. At 34 sites r²SCAN's search was repeated with twice the effort and another seed. Of their 50 lowest barriers, 37 stayed within 0.05 eV. The rest moved by a median of 24%, and three several-fold, mostly as the defect began in another form. At the full cutoff and with opposite finite differences, 12 hops' r²SCAN prefactors moved by 0.08 of a decade (root mean square; 20%), but the harmonic approximation itself wasn't tested. Converged again in cells eight times as large, in r²SCAN at the lower cutoff, 61 barriers moved by 0.10 eV (root mean square; 12% of their mean), and most where the defect rearranges the film widely. Nine more had saddles whose filled level lay over r²SCAN's conduction edge or within 0.3 eV of it, and at least four of those ionised. Even with their electrons kept at the defect, the nine fell by 25% on average (17% in HSE06 at those structures), and two by over 75%.", "lab_check": "Nothing that this method gives for defects in this film has been checked against measurements. Against six measured amorphous oxides with Sn or Mg, HSE06's gaps were on average 31% too narrow, and HISS's and DD-PBE0's 12 and 15% off (root mean squares). What follows is of the same method in oxides of In, Ga and Zn alone. We found no measured barrier or rate that is known to be this defect's, so these values are unchecked. Models of films' anneals and transistors' drift that were built on like calculations have missed their tests against measurements.", "cell": {"atoms": "Ga28 Sn28 O98", "side_Å": 12.39, "film's_density_g/cm³": 5.95}, "site": "cell 5, site 130 (GaSn2), an O that was chosen at random, apart from its cell's others", "charges": [{"charge": "+1", "start": {"vacant_O_site_in_the_perfect_film": {"its_metals_(and_how_many_O_each_has)": "Ga at 1.97 Å (5 O), Sn at 2.06 Å (6 O), Sn at 2.07 Å (6 O)", "Bader_charge_e": -1.31, "electron's_potential_energy_over_the_mean_at_O_eV": -0.32}, "hydrogen_is": "H on metal", "hydrogen": [{"nearest_O_Å": 2.691, "its_metals": "Sn at 1.93 Å (5 O), Sn at 2.04 Å (5 O)", "Bader_charge_e": -0.45}]}, "search": "36 relaxations at neighbouring places, 25 NEBs and 30 saddles", "hops": [{"hop": "from H on metal to a hydroxyl", "saddles_on_the_way": 1, "H_moves_Å": [2.12], "film's_change": {"furthest_move": "O by 0.84 Å", "move_over_0.5_Å": "2 O and 1 Sn", "bonds_broken": "3 Sn–O"}, "saddle": {"its_unstable_mode_moves_most": "H", "hydrogen": [{"nearest_O_Å": 1.391, "next_O_Å": 2.68, "between_those_O_Å": 2.72, "nearest_O's_metals": "Ga at 1.84 Å (5 O), Sn at 2.01 Å (6 O)", "its_metals": "Sn at 2.02 Å (5 O), Sn at 2.19 Å (5 O)", "Bader_charge_e": -0.07}], "atoms_within_3.5_Å_of_the_moving_H_xyz": "H 0.00 0.00 0.00; O -0.81 0.55 0.99; Sn 1.55 -1.13 0.63; Sn -0.56 0.33 -2.09; Ga -1.64 -1.05 1.37; O 0.14 -1.79 1.99; Sn 0.33 1.78 2.09; O 1.96 0.63 1.91; O -1.81 1.80 -1.39; O 1.25 1.29 -2.29; O -1.86 -2.32 0.09; O 1.02 2.78 0.26; O 3.00 0.05 -0.88; O 0.66 -1.30 -2.86; O -3.29 0.17 0.70", "imaginary_wavenumber_cm⁻¹": 1236}, "end": {"hydrogen_is": "a hydroxyl", "hydrogen": [{"nearest_O_Å": 0.986, "next_O_Å": 1.78, "between_those_O_Å": 2.73, "nearest_O's_metals": "Ga at 1.90 Å (5 O), Sn at 2.08 Å (6 O)", "Bader_charge_e": 0.63}], "trapped_electrons": {"of_the_highest_filled_level": "Sn with 3 O has 31% (and gains 1.00 e)"}}, "end_over_the_start_eV": {"r²SCAN": -0.01, "HSE06": -0.13, "DD-PBE0": -0.11, "HISS": 0.0, "HSE06, relaxed": -0.15}, "barrier_eV": {"r²SCAN": 1.0, "HSE06": 1.01, "DD-PBE0": 1.06, "HISS": 1.21, "HSE06, relaxed": 0.96}, "barrier's_range_across_methods": {"eV": 0.25, "percent_of_their_mean": 24}, "zero-point_change_eV": -0.06, "rates": {"100 °C": {"prefactor_THz": 330.0, "log10_of_the_rate_per_second": {"r²SCAN": 0.9, "HSE06": 0.8, "DD-PBE0": 0.2, "HISS": -1.8, "HSE06, relaxed": 1.6}, "range_in_decades": 3.4, "H's_rate_over_D's": 3.2}, "250 °C": {"prefactor_THz": 130.0, "log10_of_the_rate_per_second": {"r²SCAN": 4.4, "HSE06": 4.4, "DD-PBE0": 3.9, "HISS": 2.4, "HSE06, relaxed": 4.9}, "range_in_decades": 2.4, "H's_rate_over_D's": 2.0}, "400 °C": {"prefactor_THz": 93.0, "log10_of_the_rate_per_second": {"r²SCAN": 6.4, "HSE06": 6.4, "DD-PBE0": 6.1, "HISS": 4.9, "HSE06, relaxed": 6.8}, "range_in_decades": 1.9, "H's_rate_over_D's": 1.7}}}, {"hop": "from H on metal to a hydroxyl", "saddles_on_the_way": 1, "H_moves_Å": [2.57], "film's_change": {"furthest_move": "O by 0.63 Å", "move_over_0.5_Å": "1 O", "bonds_broken": "1 Sn–O"}, "saddle": {"its_unstable_mode_moves_most": "H", "hydrogen": [{"nearest_O_Å": 1.421, "next_O_Å": 2.63, "between_those_O_Å": 3.48, "nearest_O's_metals": "Ga at 1.93 Å (5 O), Sn at 2.22 Å (5 O), Sn at 2.31 Å (6 O)", "its_metals": "Sn at 1.95 Å (4 O)", "Bader_charge_e": 0.04}], "atoms_within_3.5_Å_of_the_moving_H_xyz": "H 0.00 0.00 0.00; O -0.01 -0.11 -1.42; Sn 0.75 -0.05 1.80; Sn -1.33 1.65 -1.07; Ga 1.60 0.95 -1.55; O 1.24 -1.95 1.27; O 0.50 2.49 -1.10; O 2.42 1.36 0.18; O -2.51 -1.14 1.21; O -1.78 -2.40 -0.88; O -2.85 0.30 -1.49; Sn -0.40 -2.17 -2.37; O -0.66 -0.50 3.21; O 2.91 -0.45 -1.71; Ga -2.47 0.17 2.47", "imaginary_wavenumber_cm⁻¹": 1217}, "end": {"hydrogen_is": "a hydroxyl", "hydrogen": [{"nearest_O_Å": 1.029, "next_O_Å": 1.6, "between_those_O_Å": 2.63, "nearest_O's_metals": "Ga at 1.94 Å (5 O), Sn at 2.15 Å (6 O)", "Bader_charge_e": 0.63}], "trapped_electrons": {"of_the_highest_filled_level": "Sn with 4 O has 19% (and gains 0.73 e), Sn with 5 O has 15% (and gains 0.49 e)", "closest_of_those_metals": "Sn–Sn at 3.47 Å, against 3.83 in the perfect film"}}, "end_over_the_start_eV": {"r²SCAN": -0.23, "HSE06": -0.29, "DD-PBE0": -0.25, "HISS": -0.09, "HSE06, relaxed": -0.29}, "barrier_eV": {"r²SCAN": 1.23, "HSE06": 1.22, "DD-PBE0": 1.25, "HISS": 1.38, "HSE06, relaxed": 1.21}, "barrier's_range_across_methods": {"eV": 0.17, "percent_of_their_mean": 14}, "zero-point_change_eV": -0.05, "rates": {"100 °C": {"prefactor_THz": 270.0, "log10_of_the_rate_per_second": {"r²SCAN": -2.2, "HSE06": -2.0, "DD-PBE0": -2.4, "HISS": -4.2, "HSE06, relaxed": -1.9}, "range_in_decades": 2.4, "H's_rate_over_D's": 3.0}, "250 °C": {"prefactor_THz": 120.0, "log10_of_the_rate_per_second": {"r²SCAN": 2.2, "HSE06": 2.4, "DD-PBE0": 2.1, "HISS": 0.8, "HSE06, relaxed": 2.5}, "range_in_decades": 1.7, "H's_rate_over_D's": 1.9}, "400 °C": {"prefactor_THz": 91.0, "log10_of_the_rate_per_second": {"r²SCAN": 4.7, "HSE06": 4.9, "DD-PBE0": 4.6, "HISS": 3.6, "HSE06, relaxed": 4.9}, "range_in_decades": 1.3, "H's_rate_over_D's": 1.7}}}, {"hop": "from H on metal to a hydroxyl", "saddles_on_the_way": 1, "H_moves_Å": [2.67], "film's_change": {"furthest_move": "Sn by 0.64 Å", "move_over_0.5_Å": "1 Sn, 1 O and 1 Ga", "bonds_broken": "3 Sn–O", "bonds_made": "1 Ga–O and 1 Sn–O"}, "saddle": {"its_unstable_mode_moves_most": "H", "hydrogen": [{"nearest_O_Å": 1.34, "next_O_Å": 2.34, "between_those_O_Å": 2.43, "nearest_O's_metals": "Sn at 2.01 Å (5 O), Ga at 2.03 Å (5 O), Sn at 2.25 Å (6 O)", "its_metals": "Sn at 1.95 Å (4 O)", "Bader_charge_e": 0.12}], "atoms_within_3.5_Å_of_the_moving_H_xyz": "H 0.00 0.00 0.00; O 0.06 0.81 -1.07; Sn 0.45 -1.35 1.33; O 2.30 0.08 -0.44; Sn -1.74 0.13 -1.64; Ga 1.26 -0.53 -2.01; O -0.40 -1.44 -2.21; Sn 1.66 2.15 -0.23; O 0.07 2.67 1.00; O 1.01 0.54 2.67; O -2.27 0.56 2.30; O -2.79 1.60 -0.77; Sn -0.62 1.66 2.88; O 0.92 -3.19 0.66; O -0.95 -1.86 2.72; O 2.46 -1.44 1.97", "imaginary_wavenumber_cm⁻¹": 1131}, "end": {"hydrogen_is": "a hydroxyl", "hydrogen": [{"nearest_O_Å": 1.02, "next_O_Å": 1.57, "between_those_O_Å": 2.56, "nearest_O's_metals": "Ga at 2.03 Å (5 O), Sn at 2.04 Å (5 O)", "Bader_charge_e": 0.63}], "trapped_electrons": {"of_the_highest_filled_level": "Sn with 3 O has 29% (and gains 1.01 e), Sn with 5 O has 6% (and gains 0.22 e)", "closest_of_those_metals": "Sn–Sn at 3.54 Å, against 3.83 in the perfect film"}}, "end_over_the_start_eV": {"r²SCAN": 0.53, "HSE06": 0.27, "DD-PBE0": 0.27, "HISS": 0.29, "HSE06, relaxed": 0.27}, "barrier_eV": {"r²SCAN": 1.36, "HSE06": 1.23, "DD-PBE0": 1.23, "HISS": 1.26, "HSE06, relaxed": 1.22}, "barrier's_range_across_methods": {"eV": 0.13, "percent_of_their_mean": 10}, "zero-point_change_eV": -0.01, "rates": {"100 °C": {"prefactor_THz": 68.0, "log10_of_the_rate_per_second": {"r²SCAN": -4.5, "HSE06": -2.7, "DD-PBE0": -2.8, "HISS": -3.2, "HSE06, relaxed": -2.7}, "range_in_decades": 1.8, "H's_rate_over_D's": 2.4}, "250 °C": {"prefactor_THz": 43.0, "log10_of_the_rate_per_second": {"r²SCAN": 0.6, "HSE06": 1.8, "DD-PBE0": 1.8, "HISS": 1.5, "HSE06, relaxed": 1.8}, "range_in_decades": 1.3, "H's_rate_over_D's": 1.7}, "400 °C": {"prefactor_THz": 37.0, "log10_of_the_rate_per_second": {"r²SCAN": 3.4, "HSE06": 4.4, "DD-PBE0": 4.4, "HISS": 4.1, "HSE06, relaxed": 4.4}, "range_in_decades": 1.0, "H's_rate_over_D's": 1.6}}}]}], "note_on_the_runs": "A run of rough relaxations has up to four, with the time of all and the steps of the longest.", "run_times": ["rough r²SCAN relaxations of a search, in our DFT code, 9 runs (154 atoms): 445 to 1,728 s each on 4 vCPUs (AMD EPYC, Intel Xeon).", "rough r²SCAN bands, with their saddles and descents, in our DFT code, 25 runs (154 atoms): 480 to 6,860 s each on 4 vCPUs (AMD EPYC, Intel Xeon).", "r²SCAN saddle search and single point, in our DFT code, 3 runs (154 atoms): 243 to 313 s each on 8 vCPUs (AMD EPYC, Intel Xeon).", "single points in HSE06, DD-PBE0, HISS, with the search for lower states, in our DFT code, 6 runs (154 atoms): 559 to 1,238 s each on 16 vCPUs (AMD EPYC, Intel Xeon).", "HSE06 saddle search and single point, in our DFT code, 3 runs (154 atoms): 594 to 852 s each on 16 vCPUs (AMD EPYC, Intel Xeon).", "r²SCAN relaxation and single point, in our DFT code, 3 runs (154 atoms): 123 to 462 s each on 8 vCPUs (AMD EPYC, Intel Xeon).", "HSE06 relaxation and single point, in our DFT code, 3 runs (154 atoms): 402 to 845 s each on 16 vCPUs (AMD EPYC, Intel Xeon).", "the whole cell's rough r²SCAN force constants, by finite differences, in our DFT code, 4 runs (154 atoms): 142 to 234 s each on one H100."]}